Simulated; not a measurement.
{"material": "Pm-3m ScPt(110) on Pna2₁ ZnGeN₂(010)", "family": "metals on semiconductors and insulators", "design": {"substrate": "ZnGeN2", "film": "ScPt", "fit": 1}, "method": "One abrupt interface between two stoichiometric slabs in vacuum, at 0 K, with the film strained to the substrate. Indices are on the axes of each space group's standard setting. Each crystal was relaxed beforehand in r²SCAN+rVV10 in VASP. The learned potential PET-MAD ranked its faces and endings, and with D3 chose the arrangement, and but for magnetic metals and some other magnets set the film's thinning and inner displacements and each slab's far face, which DFT holds as they are. r²SCAN+rVV10 in our DFT code (PAW, 480 eV, dipole correction) relaxed up to 6 Å on each side of the interface, and the same atoms of each slab alone, for up to three pairs of endings. The values are those of the pair with the highest work of separation less the cost of its two cuts, which is the potential's less what the bare slabs gain in DFT. Band edges are those of the unstrained bulk crystals in HSE06, plus any spin–orbit shift from r²SCAN in VASP, lined up by the atoms' potentials in each slab's middle, and followed to the interface along any field there.", "check_against_measurements": {"summary": "The barriers were compared with published measurements on 249 pairs, whatever face was measured and with a pair's two barriers related by its measured gap, and were 0.45 eV off for electrons and 0.53 for holes (root mean square), with the largest misses on wide gaps. Their differences between two substrates under one metal beat predicting none, though for electrons only narrowly without the gaps of over 5 eV, but those between two metals on one substrate didn't: they were 0.44 eV off against 0.38, though 70% of those measured at 0.2 eV or more had the right sign. The works were compared with those of 62 pairs, mostly from liquid drops on ceramics or glass and then raised by 28% (the median by which the solid metals' calculated surface energies exceed their liquids' measured surface tensions), and were 0.76 J/m² too high on average, most of all on nitrides, SiC and diamond, and their differences were worse than predicting none (1.04 against 0.54 J/m²). The dipole is unchecked. Where two metals' barriers were calculated to differ by 0.65 eV or more, the measured difference was typically a third of that, so a ranking of metals is the calculation's, and may not hold in real contacts. The 25 electron barriers that were calculated at 0.6 eV or less, with 1.5 eV or more for holes, were 0.5 eV too low on average. About a fifth of the library was added after this comparison: most of its magnets, ordered alloys and semimetals, every crystal of over 24 atoms, and those with Pr, Nd or a noble gas. Eleven electron barriers with those metals, seven of them Cr's, were then 0.77 eV off, or 0.43 without Cr on BN, which was 2.2 eV too low. Three more were stopped unfinished.", "properties": {"electron barrier": {"bar": "missed, with an error in a change of substrate of 0.63 eV, against a bar of 0.40 and 1.31 for predicting no change", "least_change_taken_as_resolved": "0.65 eV"}, "hole barrier": {"bar": "missed, with an error in a change of substrate of 0.80 eV, against a bar of 0.40 and 1.71 for predicting no change", "least_change_taken_as_resolved": "0.8 eV"}}, "failed": {"a barrier's change between two metals on one substrate": "an error of 0.44 eV, against a bar of 0.40 and 0.38 for predicting no change", "work of separation": "an error in a change of 1.04 J/m², against a bar of 0.45 and 0.54 for predicting no change"}}, "known_limit": "Against measurements of liquid metals on crystals with a gap, this method's works of separation did worse than predicting no change. They are those of ideal, clean faces, and can be many times the measured ones, above all on diamond, SiC and nitrides.", "warnings": ["Nothing tests how far the two crystals would react in time, or whether this interface could be grown. Other faces, endings or oxygen contents can give very different values."], "caution": "Some of these results are doubtful; see the notes after them.", "substrate": {"formula": "ZnGeN2", "space_group": "Pna2_1", "lattice_lengths_A": [5.439, 6.42, 5.182], "face": "(010)", "cells_in_the_ending": 1, "outer_planes_before_relaxing": "ZnGeN₂, ZnGeN₂ at 1.7 Å", "on_the_relaxed_bare_face": "each element's outermost atom lies at a depth of 0.0 Å for N, 0.3 Å for Zn and 0.4 Å for Ge", "hse06_gap_eV": 3.26, "r2scan_rvv10_gap_without_spin_orbit_coupling_eV": 2.27, "spin_orbit_coupling_included": true, "bare_ionisation_energy_eV": 6.96, "bare_electron_affinity_eV": 3.7}, "film": {"formula": "ScPt", "space_group": "Pm-3m", "lattice_lengths_A": [3.282, 3.282, 3.282], "face": "(110)", "cells_in_the_ending": 1, "outer_planes_before_relaxing": "ScPt, ScPt at 2.3 Å", "on_the_relaxed_bare_face": "each element's outermost atom lies at a depth of 0.0 Å for Sc and 0.3 Å for Pt", "note": "The lattice lengths are the unstrained crystal's, and the bare levels the strained film's.", "bare_work_function_eV": 3.73}, "fit": "6 cells of ScPt(110) on 3 of ZnGeN₂(010), with [1-11] along [100], in 84.6 Å² and 204 atoms; the film is strained by −3.3% and −4.3% in the plane and +4.0% along its normal", "values": {"electron_barrier_eV": 1.43, "hole_barrier_eV": 1.83, "work_of_separation_J_per_m2": 3.28, "shortest_distance_across_A": 1.96, "interface_dipole_eV": -1.4}, "standard_errors": {}, "definitions": {"electron_barrier_eV": "The substrate's conduction edge less the Fermi level.", "hole_barrier_eV": "The Fermi level less the substrate's valence edge.", "work_of_separation_J_per_m2": "The energy to part the interface into two relaxed slabs, with the film still strained.", "shortest_distance_across_A": "The shortest distance between an atom of the substrate and one of the film.", "interface_dipole_eV": "How far joining raises the film's levels against the substrate's, from where a common vacuum level puts them."}, "search": ["the learned potential PET-MAD, with D3's dispersion, relaxed 32 placings of 2 pairs of endings, and has a work of separation of 3.31 J/m² for this one", "ZnGeN₂ ends, before relaxing and in one cell of its face, in ZnGeN₂, ZnGeN₂ at 1.7 Å", "ScPt ends, before relaxing and in one cell of its face, in ScPt, ScPt at 2.3 Å"], "other_endings": ["in the same DFT with ZnGeN₂ ending in another arrangement of the same planes, which ranks 0.68 J/m² behind: electron barrier 1.27 eV, hole barrier 1.99 eV, dipole −1.19 eV and work of separation 2.65 J/m², with a bare ionisation energy of 6.92 eV for ZnGeN₂ and Sc–N nearest across (its joined cell's furthest atom, of Sc, moved 0.91 Å)"], "bonding": "shortest distance across 1.96 Å (Sc–N, the film's atom first); contacts within 1.17 times their covalent radii and 0.7 Å of both atoms' shortest: Sc–N 7.1 per nm² at 1.96–2.08 Å, Pt–Ge 3.5 per nm² at 2.54–2.57 Å, Pt–Zn 3.5 per nm² at 2.64–2.67 Å", "structure": {"cell_A": [[0.0, 5.439, 0.0], [-15.546, 0.0, 0.0], [0.0, 0.0, 43.2]], "symbols": "N Ge Zn N N Zn Ge N N Ge Zn N N Zn Ge N N Ge Zn N N Zn Ge N N Ge Zn N N Zn Ge N N Ge Zn N N Zn Ge N N Ge Zn N N Zn Ge N N Ge Zn N N Zn Ge N N Ge Zn N N Zn Ge N N Ge Zn N N Zn Ge N N Ge Zn N N Zn Ge N N Ge Zn N N Zn Ge N N Ge Zn N N Zn Ge N N Ge Zn N N Zn Ge N N Ge Zn N N Zn Ge N N Ge Zn N N Zn Ge N N Ge Zn N N Zn Ge N N Ge Zn N N Zn Ge N N Ge Zn N N Zn Ge N Sc Pt Sc Pt Sc Pt Sc Pt Sc Pt Sc Pt Sc Pt Sc Pt Sc Pt Sc Pt Sc Pt Sc Pt Sc Pt Sc Pt Sc Pt Sc Pt Sc Pt Sc Pt Sc Pt Sc Pt Sc Pt Sc Pt Sc Pt Sc Pt Sc Pt Sc Pt Sc Pt Sc Pt Sc Pt Sc Pt", "substrate_atoms": 144, "positions_from_the_learned_potential_A": [[-7.2, 2.27, 6.7], [-7.87, 0.71, 7.14], [-10.51, 2.15, 7.0], [-9.61, 0.41, 6.98], [-7.03, 5.06, 8.35], [-7.78, 3.21, 8.39], [-5.17, 5.02, 8.45], [-9.81, 3.25, 8.55], [-9.81, 0.53, 9.97], [-5.19, 2.31, 10.07], [-7.77, 0.46, 10.11], [-7.05, 2.37, 10.15], [-9.63, 3.08, 11.58], [-10.36, 4.99, 11.67], [-7.77, 3.14, 11.67], [-7.21, 4.91, 11.77], [-7.21, 2.19, 13.18], [-7.77, 0.42, 13.27], [-10.36, 2.27, 13.28], [-9.63, 0.36, 13.37], [-7.04, 5.08, 14.79], [-7.77, 3.17, 14.88], [-5.18, 5.02, 14.88], [-9.8, 3.25, 14.98], [-9.8, 0.53, 16.39], [-5.18, 2.3, 16.48], [-7.77, 0.45, 16.49], [-7.04, 2.36, 16.58], [-9.63, 3.08, 18.0], [-10.36, 4.99, 18.08], [-7.77, 3.14, 18.09], [-7.21, 4.91, 18.19], [-7.21, 2.19, 19.6], [-7.77, 0.41, 19.69], [-10.36, 2.24, 19.68], [-9.63, 0.35, 19.79], [-7.04, 5.06, 21.19], [-7.76, 3.16, 21.3], [-5.18, 5.02, 21.3], [-9.8, 3.22, 21.37], [-9.79, 0.48, 22.8], [-5.16, 2.3, 22.88], [-7.76, 0.4, 22.91], [-7.02, 2.29, 22.99], [-9.61, 2.99, 24.35], [-10.31, 4.96, 24.54], [-7.71, 3.05, 24.53], [-7.23, 4.85, 24.52], [-2.02, 2.27, 6.7], [-2.68, 0.71, 7.14], [-5.33, 2.15, 7.0], [-4.43, 0.41, 6.98], [-1.85, 5.06, 8.35], [-2.6, 3.21, 8.39], [-15.53, 5.02, 8.45], [-4.63, 3.25, 8.55], [-4.63, 0.53, 9.97], [-0.01, 2.31, 10.07], [-2.59, 0.46, 10.11], [-1.87, 2.37, 10.15], [-4.45, 3.08, 11.58], [-5.18, 4.99, 11.67], [-2.59, 3.14, 11.67], [-2.03, 4.91, 11.77], [-2.03, 2.19, 13.18], [-2.59, 0.42, 13.27], [-5.18, 2.27, 13.28], [-4.45, 0.36, 13.37], [-1.86, 5.08, 14.79], [-2.59, 3.17, 14.88], [-0.0, 5.02, 14.88], [-4.62, 3.25, 14.98], [-4.62, 0.53, 16.39], [-0.0, 2.3, 16.48], [-2.59, 0.45, 16.49], [-1.86, 2.36, 16.58], [-4.45, 3.08, 18.0], [-5.18, 4.99, 18.08], [-2.59, 3.14, 18.09], [-2.03, 4.91, 18.19], [-2.03, 2.19, 19.6], [-2.59, 0.42, 19.68], [-5.18, 2.26, 19.69], [-4.45, 0.36, 19.79], [-1.86, 5.1, 21.19], [-2.58, 3.2, 21.29], [-0.0, 5.05, 21.29], [-4.62, 3.25, 21.39], [-4.61, 0.53, 22.81], [-15.54, 2.35, 22.87], [-2.58, 0.54, 22.87], [-1.84, 2.42, 23.0], [-4.41, 3.09, 24.38], [-5.2, 5.05, 24.51], [-2.5, 3.29, 24.52], [-2.0, 5.07, 24.48], [-12.38, 2.27, 6.7], [-13.05, 0.71, 7.14], [-0.15, 2.15, 7.0], [-14.8, 0.41, 6.98], [-12.21, 5.06, 8.35], [-12.97, 3.21, 8.39], [-10.35, 5.02, 8.45], [-14.99, 3.25, 8.55], [-14.99, 0.53, 9.97], [-10.37, 2.31, 10.07], [-12.96, 0.46, 10.11], [-12.23, 2.37, 10.15], [-14.82, 3.08, 11.58], [-15.54, 4.99, 11.67], [-12.95, 3.14, 11.67], [-12.39, 4.91, 11.77], [-12.39, 2.19, 13.18], [-12.95, 0.42, 13.27], [-15.54, 2.27, 13.28], [-14.82, 0.36, 13.37], [-12.22, 5.08, 14.79], [-12.95, 3.17, 14.88], [-10.36, 5.02, 14.88], [-14.98, 3.25, 14.98], [-14.98, 0.53, 16.39], [-10.36, 2.3, 16.48], [-12.95, 0.45, 16.49], [-12.22, 2.36, 16.58], [-14.82, 3.08, 18.0], [-15.54, 4.99, 18.08], [-12.95, 3.14, 18.09], [-12.39, 4.91, 18.19], [-12.39, 2.19, 19.6], [-12.95, 0.42, 19.68], [-15.55, 2.27, 19.69], [-14.81, 0.38, 19.78], [-12.22, 5.07, 21.18], [-12.95, 3.18, 21.29], [-10.36, 4.99, 21.29], [-14.98, 3.28, 21.37], [-14.98, 0.58, 22.78], [-10.36, 2.25, 22.85], [-12.96, 0.47, 22.85], [-12.21, 2.33, 22.99], [-14.78, 3.13, 24.35], [-15.48, 5.14, 24.53], [-12.87, 3.17, 24.52], [-12.36, 4.94, 24.43], [-4.81, 2.69, 36.5], [-4.81, 5.41, 36.17], [-3.51, 4.5, 33.99], [-6.11, 3.6, 34.09], [-4.8, 2.7, 31.64], [-4.8, 5.42, 31.64], [-3.52, 4.37, 29.23], [-6.15, 3.78, 29.22], [-4.79, 2.69, 26.39], [-4.78, 0.02, 27.13], [-7.4, 4.5, 36.5], [-7.4, 1.78, 36.17], [-6.11, 0.88, 33.99], [-8.7, 5.41, 34.09], [-7.4, 4.51, 31.64], [-7.4, 1.79, 31.64], [-6.09, 1.05, 29.24], [-8.61, 0.13, 29.48], [-7.43, 5.16, 26.5], [-7.33, 2.39, 26.98], [-12.59, 2.69, 36.5], [-12.58, 5.41, 36.17], [-11.29, 4.5, 33.99], [-13.88, 3.6, 34.09], [-12.58, 2.7, 31.64], [-12.58, 5.42, 31.64], [-11.43, 4.24, 29.26], [-14.08, 3.84, 29.18], [-12.58, 0.06, 26.31], [-12.55, 2.73, 27.03], [-9.99, 0.88, 36.5], [-9.99, 3.59, 36.17], [-8.7, 2.69, 33.99], [-11.29, 1.78, 34.09], [-9.99, 0.88, 31.64], [-9.99, 3.6, 31.64], [-8.69, 2.86, 29.24], [-11.07, 1.54, 29.17], [-10.0, 2.45, 26.3], [-10.01, 5.12, 27.19], [-15.18, 4.5, 36.5], [-15.18, 1.78, 36.17], [-13.88, 0.88, 33.99], [-0.93, 5.41, 34.09], [-15.17, 4.51, 31.64], [-15.17, 1.79, 31.64], [-13.73, 1.14, 29.22], [-0.99, 5.29, 29.5], [-15.15, 2.73, 26.33], [-15.18, 0.1, 27.15], [-2.22, 0.88, 36.5], [-2.22, 3.59, 36.17], [-0.92, 2.69, 33.99], [-3.52, 1.78, 34.09], [-2.21, 0.88, 31.64], [-2.21, 3.6, 31.64], [-0.91, 2.56, 29.28], [-3.47, 1.65, 29.28], [-2.18, 0.28, 26.38], [-2.27, 2.99, 27.04]], "relaxed_positions_A": [[-7.2, 2.27, 6.7], [-7.87, 0.71, 7.14], [-10.51, 2.15, 7.0], [-9.61, 0.41, 6.98], [-7.03, 5.06, 8.35], [-7.78, 3.21, 8.39], [-5.17, 5.02, 8.45], [-9.81, 3.25, 8.55], [-9.81, 0.53, 9.97], [-5.19, 2.31, 10.07], [-7.77, 0.46, 10.11], [-7.05, 2.37, 10.15], [-9.63, 3.08, 11.58], [-10.36, 4.99, 11.67], [-7.77, 3.14, 11.67], [-7.21, 4.91, 11.77], [-7.21, 2.19, 13.18], [-7.77, 0.42, 13.27], [-10.36, 2.27, 13.28], [-9.63, 0.36, 13.37], [-7.04, 5.08, 14.79], [-7.77, 3.17, 14.88], [-5.18, 5.02, 14.88], [-9.8, 3.25, 14.98], [-9.8, 0.53, 16.39], [-5.18, 2.3, 16.48], [-7.77, 0.45, 16.49], [-7.04, 2.36, 16.58], [-9.63, 3.08, 18.0], [-10.36, 4.99, 18.08], [-7.77, 3.14, 18.09], [-7.21, 4.91, 18.19], [-7.21, 2.19, 19.6], [-7.77, 0.41, 19.69], [-10.36, 2.25, 19.68], [-9.63, 0.35, 19.79], [-7.04, 5.05, 21.19], [-7.77, 3.16, 21.31], [-5.18, 5.02, 21.3], [-9.8, 3.22, 21.38], [-9.8, 0.49, 22.81], [-5.17, 2.3, 22.9], [-7.77, 0.4, 22.91], [-7.03, 2.28, 23.0], [-9.63, 3.03, 24.35], [-10.3, 5.01, 24.57], [-7.72, 3.03, 24.54], [-7.23, 4.83, 24.52], [-2.02, 2.27, 6.7], [-2.68, 0.71, 7.14], [-5.33, 2.15, 7.0], [-4.43, 0.41, 6.98], [-1.85, 5.06, 8.35], [-2.6, 3.21, 8.39], [-15.53, 5.02, 8.45], [-4.63, 3.25, 8.55], [-4.63, 0.53, 9.97], [-0.01, 2.31, 10.07], [-2.59, 0.46, 10.11], [-1.87, 2.37, 10.15], [-4.45, 3.08, 11.58], [-5.18, 4.99, 11.67], [-2.59, 3.14, 11.67], [-2.03, 4.91, 11.77], [-2.03, 2.19, 13.18], [-2.59, 0.42, 13.27], [-5.18, 2.27, 13.28], [-4.45, 0.36, 13.37], [-1.86, 5.08, 14.79], [-2.59, 3.17, 14.88], [-0.0, 5.02, 14.88], [-4.62, 3.25, 14.98], [-4.62, 0.53, 16.39], [-0.0, 2.3, 16.48], [-2.59, 0.45, 16.49], [-1.86, 2.36, 16.58], [-4.45, 3.08, 18.0], [-5.18, 4.99, 18.08], [-2.59, 3.14, 18.09], [-2.03, 4.91, 18.19], [-2.03, 2.19, 19.6], [-2.59, 0.42, 19.68], [-5.18, 2.26, 19.7], [-4.45, 0.36, 19.79], [-1.86, 5.1, 21.19], [-2.59, 3.2, 21.3], [-0.01, 5.04, 21.3], [-4.62, 3.25, 21.4], [-4.61, 0.53, 22.82], [-15.55, 2.33, 22.87], [-2.59, 0.53, 22.86], [-1.85, 2.41, 23.02], [-4.41, 3.1, 24.39], [-5.19, 5.04, 24.52], [-2.5, 3.27, 24.55], [-2.0, 5.05, 24.48], [-12.38, 2.27, 6.7], [-13.05, 0.71, 7.14], [-0.15, 2.15, 7.0], [-14.8, 0.41, 6.98], [-12.21, 5.06, 8.35], [-12.97, 3.21, 8.39], [-10.35, 5.02, 8.45], [-14.99, 3.25, 8.55], [-14.99, 0.53, 9.97], [-10.37, 2.31, 10.07], [-12.96, 0.46, 10.11], [-12.23, 2.37, 10.15], [-14.82, 3.08, 11.58], [-15.54, 4.99, 11.67], [-12.95, 3.14, 11.67], [-12.39, 4.91, 11.77], [-12.39, 2.19, 13.18], [-12.95, 0.42, 13.27], [-15.54, 2.27, 13.28], [-14.82, 0.36, 13.37], [-12.22, 5.08, 14.79], [-12.95, 3.17, 14.88], [-10.36, 5.02, 14.88], [-14.98, 3.25, 14.98], [-14.98, 0.53, 16.39], [-10.36, 2.3, 16.48], [-12.95, 0.45, 16.49], [-12.22, 2.36, 16.58], [-14.82, 3.08, 18.0], [-15.54, 4.99, 18.08], [-12.95, 3.14, 18.09], [-12.39, 4.91, 18.19], [-12.39, 2.19, 19.6], [-12.95, 0.42, 19.68], [-15.54, 2.27, 19.69], [-14.81, 0.37, 19.78], [-12.22, 5.07, 21.17], [-12.95, 3.18, 21.3], [-10.36, 4.99, 21.3], [-14.98, 3.27, 21.37], [-14.98, 0.56, 22.79], [-10.37, 2.26, 22.86], [-12.96, 0.46, 22.85], [-12.22, 2.33, 23.0], [-14.79, 3.12, 24.35], [-15.47, 5.13, 24.56], [-12.88, 3.15, 24.54], [-12.36, 4.92, 24.42], [-4.78, 2.68, 36.53], [-4.78, 5.4, 36.2], [-3.48, 4.49, 34.02], [-6.08, 3.59, 34.12], [-4.77, 2.69, 31.67], [-4.77, 5.41, 31.67], [-3.47, 4.42, 29.22], [-6.08, 3.7, 29.27], [-4.79, 2.71, 26.39], [-4.77, 0.03, 27.12], [-7.37, 4.49, 36.53], [-7.37, 1.77, 36.2], [-6.08, 0.86, 34.02], [-8.67, 5.4, 34.12], [-7.37, 4.5, 31.67], [-7.37, 1.78, 31.67], [-6.07, 0.99, 29.23], [-8.6, 0.09, 29.51], [-7.41, 5.05, 26.49], [-7.34, 2.29, 26.97], [-12.56, 2.68, 36.53], [-12.55, 5.4, 36.2], [-11.26, 4.49, 34.02], [-13.85, 3.59, 34.12], [-12.55, 2.69, 31.67], [-12.55, 5.41, 31.67], [-11.37, 4.3, 29.22], [-14.02, 3.85, 29.17], [-12.59, 0.04, 26.29], [-12.57, 2.71, 27.03], [-9.96, 0.87, 36.53], [-9.96, 3.58, 36.2], [-8.67, 2.68, 34.02], [-11.26, 1.77, 34.12], [-9.96, 0.87, 31.67], [-9.96, 3.59, 31.67], [-8.65, 2.81, 29.24], [-11.1, 1.6, 29.25], [-10.03, 2.55, 26.3], [-9.97, 5.32, 27.17], [-15.15, 4.49, 36.53], [-15.15, 1.77, 36.2], [-13.85, 0.86, 34.02], [-0.89, 5.4, 34.12], [-15.14, 4.5, 31.67], [-15.14, 1.78, 31.67], [-13.75, 1.13, 29.22], [-0.95, 5.3, 29.52], [-15.16, 2.75, 26.33], [-15.2, 0.12, 27.15], [-2.19, 0.87, 36.53], [-2.19, 3.58, 36.2], [-0.89, 2.68, 34.02], [-3.49, 1.77, 34.12], [-2.18, 0.87, 31.67], [-2.18, 3.59, 31.67], [-0.9, 2.58, 29.31], [-3.48, 1.7, 29.34], [-2.19, 0.33, 26.34], [-2.26, 3.02, 27.06]], "largest_force_eV_per_A": 0.071}, "notes_on_the_results": {"warnings": ["The joined cell has rearranged, moving an atom of Sc in ScPt by 2.8 Å, and another search could end elsewhere."]}, "run_times": ["structure search with the learned potential PET-MAD and D3 (204 atoms): 576 s on 16 vCPUs (AMD EPYC).", "r²SCAN+rVV10 potentials and edges of a bulk crystal in our DFT code (16 atoms): 10 s on 16 vCPUs (AMD EPYC).", "HSE06 band edges of a bulk crystal in our DFT code (16 atoms): 16 s on 16 vCPUs (AMD EPYC).", "r²SCAN+rVV10 relaxation of a slab in our DFT code, 5 runs (60 to 204 atoms): 68 to 1,269 s each on 16 vCPUs (AMD EPYC, Intel Xeon).", "r²SCAN+rVV10 single point of a slab in our DFT code, 5 runs (60 to 204 atoms): 45 to 377 s each on 16 vCPUs (AMD EPYC, Intel Xeon)."]}